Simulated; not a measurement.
{"material": "P-62m CaP(10-10) on Fm-3m ThO₂(110)", "family": "junctions of semiconductors and insulators", "design": {"substrate": "ThO2", "film": "CaP", "fit": 1}, "method": "One abrupt interface between two stoichiometric slabs in vacuum, at 0 K, with the film strained to the substrate. Indices are on the axes of each space group's standard setting. Each crystal was relaxed beforehand in r²SCAN+rVV10 in VASP. The learned potential PET-MAD ranked its faces and endings, and with D3 chose the arrangement, and but for magnetic metals and some other magnets set the film's thinning and inner displacements and each slab's far face, which DFT holds as they are. r²SCAN+rVV10 in our DFT code (PAW, 480 eV, dipole correction) relaxed up to 6 Å on each side of the interface, and the same atoms of each slab alone, for up to three pairs of endings. The values are those of the pair with the highest work of separation less the cost of its two cuts, which is the potential's less what the bare slabs gain in DFT. Band edges are those of the unstrained bulk crystals in HSE06, plus any spin–orbit shift from r²SCAN in VASP, lined up by the atoms' potentials in each slab's middle, and followed to the interface along any field there.", "check_against_measurements": {"summary": "The valence offsets were compared with published measurements on 103 pairs, whatever face was measured, and the conduction offsets on 40, many of them derived from measured gaps. They were 0.91 and 0.93 eV off (root mean square). Half of the valence offsets were within 0.38 eV, but 19 missed by over 1 eV, and the worst by 3.9 eV. Sorted afterwards, those with a face that is said to be made neutral by a partly filled plane, or with a warning of a field, did no better than predicting no change, and those with a gap of over 6 eV were about 1.2 eV off. The work and the dipole are unchecked. About a fifth of the library was added after this comparison: most of its magnets, ordered alloys and semimetals, every crystal of over 24 atoms, and those with Pr, Nd or a noble gas.", "properties": {"valence offset": {"bar": "missed, with a mean error in a change of 0.92 eV, against a bar of 0.35 and 1.76 for predicting no change", "least_change_taken_as_resolved": "0.95 eV"}, "conduction offset": {"bar": "missed, with a mean error in a change of 0.70 eV, against a bar of 0.35 and 1.42 for predicting no change", "least_change_taken_as_resolved": "0.95 eV"}}}, "known_limit": "Our DFT code often warns that a k-mesh, which is shifted off Γ, lacks the crystal's symmetry. For 107 bulk crystals with that warning, the HSE06 gaps were within 0.1 eV of VASP's. Its effect on the slabs is untested.", "warnings": ["Nothing tests how far the two crystals would react in time, or whether this interface could be grown. Other faces, endings or oxygen contents can give very different values."], "caution": "Some of these results are doubtful; see the notes after them.", "substrate": {"formula": "ThO2", "space_group": "Fm-3m", "lattice_lengths_A": [5.59, 5.59, 5.59], "face": "(110)", "cells_in_the_ending": 1, "outer_planes_before_relaxing": "ThO₂, ThO₂ at 2.0 Å", "on_the_relaxed_bare_face": "each element's outermost atom lies at a depth of 0.0 Å for O and 0.1 Å for Th", "hse06_gap_eV": 6.03, "r2scan_rvv10_gap_without_spin_orbit_coupling_eV": 4.88, "spin_orbit_coupling_included": true, "bare_ionisation_energy_eV": 5.79, "bare_electron_affinity_eV": -0.24}, "film": {"formula": "CaP", "space_group": "P-62m", "lattice_lengths_A": [7.626, 7.626, 5.704], "face": "(10-10)", "cells_in_the_ending": 1, "outer_planes_before_relaxing": "CaP₂, Ca at 0.3 Å, Ca₂P₂ at 2.4 Å", "on_the_relaxed_bare_face": "each element's outermost atom lies at a depth of 0.0 Å for Ca and 0.0 Å for P", "note": "The lattice lengths are the unstrained crystal's, and the bare levels the strained film's.", "hse06_gap_eV": 1.03, "r2scan_rvv10_gap_without_spin_orbit_coupling_eV": 0.59, "spin_orbit_coupling_included": false, "bare_ionisation_energy_eV": 3.3, "bare_electron_affinity_eV": 2.27}, "fit": "1 cell of CaP(10-10) on 2 of ThO₂(110), with [0001] along [001], in 44.2 Å² and 108 atoms; the film is strained by +3.7% and −2.0% in the plane and −0.6% along its normal", "values": {"valence_offset_eV": 3.72, "conduction_offset_eV": -1.28, "work_of_separation_J_per_m2": 1.23, "shortest_distance_across_A": 2.3, "interface_dipole_eV": 1.23, "alignment": "straddling (type I), with the lower conduction edge in CaP and the higher valence edge in CaP"}, "standard_errors": {}, "definitions": {"valence_offset_eV": "The film's valence edge less the substrate's.", "conduction_offset_eV": "The film's conduction edge less the substrate's.", "work_of_separation_J_per_m2": "The energy to part the interface into two relaxed slabs, with the film still strained.", "shortest_distance_across_A": "The shortest distance between an atom of the substrate and one of the film.", "interface_dipole_eV": "How far joining raises the film's levels against the substrate's, from where a common vacuum level puts them."}, "search": ["the learned potential PET-MAD, with D3's dispersion, relaxed 32 placings, and has a work of separation of 1.13 J/m² for this one", "ThO₂ ends, before relaxing and in one cell of its face, in ThO₂, ThO₂ at 2.0 Å", "CaP ends, before relaxing and in one cell of its face, in CaP₂, Ca at 0.3 Å, Ca₂P₂ at 2.4 Å"], "other_endings": [], "bonding": "shortest distance across 2.30 Å (Ca–O, the film's atom first); contacts within 1.17 times their covalent radii and 0.7 Å of both atoms' shortest: Ca–O 6.8 per nm² at 2.30–2.68 Å, P–Th 4.5 per nm² at 2.88–3.06 Å, Ca–Th 2.3 per nm² at 3.35 Å", "structure": {"cell_A": [[0.0, 5.59, 0.0], [-7.905, 0.0, 0.0], [0.0, 0.0, 57.6]], "symbols": "Th O O Th O O Th O O Th O O Th O O Th O O Th O O Th O O Th O O Th O O Th O O Th O O Th O O Th O O Th O O Th O O Th O O Th O O Th O O Th O O Ca P P Ca Ca Ca P P Ca P P Ca Ca P P Ca Ca Ca P P Ca P P Ca Ca P P Ca Ca Ca P P Ca P P Ca Ca P P Ca Ca Ca P P Ca P P Ca", "substrate_atoms": 60, "positions_from_the_learned_potential_A": [[-1.97, 2.79, 6.86], [-3.95, 4.1, 6.76], [-3.95, 1.47, 6.75], [-3.95, 5.59, 8.53], [-1.97, 1.41, 8.65], [-1.98, 4.17, 8.66], [-1.97, 2.79, 10.65], [-3.95, 4.19, 10.63], [-3.95, 1.4, 10.63], [-3.95, 0.0, 12.6], [-1.98, 1.4, 12.6], [-1.98, 4.19, 12.6], [-1.98, 2.79, 14.57], [-3.95, 4.19, 14.57], [-3.95, 1.4, 14.57], [-3.95, 0.0, 16.55], [-1.98, 1.4, 16.55], [-1.98, 4.19, 16.55], [-1.98, 2.79, 18.53], [-3.95, 4.19, 18.53], [-3.95, 1.4, 18.53], [-3.96, 5.59, 20.44], [-1.97, 1.4, 20.48], [-1.95, 4.19, 20.53], [-1.95, 2.78, 22.52], [-3.98, 4.19, 22.41], [-3.91, 1.4, 22.4], [-3.94, 5.57, 24.17], [-2.03, 1.32, 24.45], [-2.14, 4.13, 24.49], [-5.92, 2.79, 6.86], [-7.9, 4.1, 6.76], [-7.9, 1.47, 6.75], [-7.9, 5.59, 8.53], [-5.93, 1.41, 8.65], [-5.93, 4.17, 8.66], [-5.93, 2.79, 10.65], [-0.0, 4.19, 10.63], [-0.0, 1.4, 10.63], [0.0, 0.0, 12.6], [-5.93, 1.4, 12.6], [-5.93, 4.19, 12.6], [-5.93, 2.79, 14.57], [0.0, 4.19, 14.57], [-7.9, 1.4, 14.57], [-7.9, 0.0, 16.55], [-5.93, 1.4, 16.55], [-5.93, 4.19, 16.55], [-5.93, 2.79, 18.53], [-7.9, 4.19, 18.53], [0.0, 1.4, 18.53], [-7.89, 0.0, 20.5], [-5.94, 1.41, 20.54], [-5.95, 4.2, 20.5], [-5.95, 2.76, 22.58], [-7.87, 4.16, 22.58], [-0.05, 1.37, 22.5], [-7.89, 5.54, 24.48], [-5.9, 1.28, 24.27], [-5.73, 4.28, 24.67], [-6.24, 2.37, 50.85], [-4.08, 4.06, 50.8], [-4.08, 0.68, 50.81], [-1.56, 5.17, 50.64], [-5.58, 5.17, 48.64], [-2.91, 2.38, 48.71], [-0.11, 3.51, 48.79], [-0.12, 1.25, 48.79], [-1.36, 5.17, 46.66], [-4.03, 4.02, 46.52], [-4.05, 0.73, 46.52], [-6.59, 2.38, 46.38], [-2.64, 2.38, 44.47], [-0.08, 4.03, 44.33], [-0.09, 0.73, 44.33], [-5.3, 5.18, 44.19], [-1.6, 5.16, 42.15], [-6.83, 2.37, 42.15], [-4.07, 3.5, 42.15], [-4.02, 1.25, 42.15], [-5.3, 5.18, 40.1], [-0.08, 4.02, 39.96], [-0.09, 0.73, 39.96], [-2.64, 2.38, 39.82], [-6.59, 2.38, 37.91], [-4.03, 4.03, 37.77], [-4.05, 0.73, 37.77], [-1.34, 5.18, 37.63], [-5.55, 5.16, 35.58], [-2.87, 2.37, 35.58], [-0.12, 3.5, 35.58], [-0.07, 1.25, 35.58], [-1.34, 5.18, 33.54], [-4.03, 4.02, 33.4], [-4.05, 0.73, 33.4], [-6.59, 2.38, 33.26], [-2.65, 2.37, 31.32], [-0.07, 4.03, 31.28], [-0.07, 0.73, 31.28], [-5.28, 5.17, 31.04], [-1.69, 5.2, 29.18], [-6.78, 2.38, 29.16], [-4.0, 3.45, 28.93], [-4.03, 1.21, 28.83], [-5.49, 4.98, 27.09], [-0.11, 4.13, 27.2], [-0.04, 0.77, 27.21], [-2.2, 2.59, 26.36]], "relaxed_positions_A": [[-1.97, 2.79, 6.86], [-3.95, 4.1, 6.76], [-3.95, 1.47, 6.75], [-3.95, 5.59, 8.53], [-1.97, 1.41, 8.65], [-1.98, 4.17, 8.66], [-1.97, 2.79, 10.65], [-3.95, 4.19, 10.63], [-3.95, 1.4, 10.63], [-3.95, 0.0, 12.6], [-1.98, 1.4, 12.6], [-1.98, 4.19, 12.6], [-1.98, 2.79, 14.57], [-3.95, 4.19, 14.57], [-3.95, 1.4, 14.57], [-3.95, 0.0, 16.55], [-1.98, 1.4, 16.55], [-1.98, 4.19, 16.55], [-1.98, 2.79, 18.53], [-3.95, 4.19, 18.53], [-3.95, 1.4, 18.53], [-3.96, 5.59, 20.45], [-1.97, 1.39, 20.48], [-1.96, 4.19, 20.52], [-1.96, 2.78, 22.51], [-3.97, 4.19, 22.41], [-3.92, 1.4, 22.42], [-3.95, 5.57, 24.2], [-2.03, 1.33, 24.45], [-2.11, 4.14, 24.47], [-5.92, 2.79, 6.86], [-7.9, 4.1, 6.76], [-7.9, 1.47, 6.75], [-7.9, 5.59, 8.53], [-5.93, 1.41, 8.65], [-5.93, 4.17, 8.66], [-5.93, 2.79, 10.65], [-0.0, 4.19, 10.63], [-0.0, 1.4, 10.63], [0.0, 0.0, 12.6], [-5.93, 1.4, 12.6], [-5.93, 4.19, 12.6], [-5.93, 2.79, 14.57], [0.0, 4.19, 14.57], [-7.9, 1.4, 14.57], [-7.9, 0.0, 16.55], [-5.93, 1.4, 16.55], [-5.93, 4.19, 16.55], [-5.93, 2.79, 18.53], [-7.9, 4.19, 18.53], [0.0, 1.4, 18.53], [-7.9, -0.0, 20.5], [-5.94, 1.4, 20.52], [-5.95, 4.19, 20.5], [-5.94, 2.77, 22.58], [-7.88, 4.17, 22.55], [-0.03, 1.38, 22.5], [-7.91, 5.55, 24.45], [-5.89, 1.27, 24.31], [-5.76, 4.24, 24.58], [-6.25, 2.43, 50.87], [-4.09, 4.12, 50.81], [-4.09, 0.73, 50.83], [-1.57, 5.23, 50.66], [-5.59, 5.23, 48.66], [-2.92, 2.43, 48.72], [-0.12, 3.56, 48.81], [-0.13, 1.3, 48.81], [-1.37, 5.23, 46.68], [-4.04, 4.08, 46.54], [-4.06, 0.79, 46.54], [-6.6, 2.43, 46.4], [-2.65, 2.43, 44.49], [-0.09, 4.08, 44.35], [-0.1, 0.79, 44.35], [-5.31, 5.23, 44.21], [-1.61, 5.21, 42.17], [-6.84, 2.43, 42.17], [-4.08, 3.55, 42.17], [-4.03, 1.3, 42.16], [-5.31, 5.23, 40.12], [-0.09, 4.08, 39.98], [-0.1, 0.79, 39.98], [-2.65, 2.43, 39.84], [-6.6, 2.43, 37.93], [-4.04, 4.08, 37.79], [-4.06, 0.79, 37.79], [-1.35, 5.23, 37.65], [-5.56, 5.21, 35.6], [-2.88, 2.43, 35.6], [-0.13, 3.55, 35.6], [-0.08, 1.3, 35.6], [-1.35, 5.23, 33.56], [-4.04, 4.08, 33.42], [-4.06, 0.79, 33.42], [-6.6, 2.43, 33.28], [-2.64, 2.43, 31.34], [-0.09, 4.09, 31.29], [-0.08, 0.79, 31.29], [-5.29, 5.22, 31.05], [-1.68, 5.25, 29.16], [-6.81, 2.44, 29.16], [-4.02, 3.52, 28.96], [-4.04, 1.3, 28.82], [-5.52, 5.06, 27.12], [-0.1, 4.16, 27.17], [-0.05, 0.83, 27.2], [-2.2, 2.61, 26.36]], "largest_force_eV_per_A": 0.061}, "notes_on_the_results": {"warnings": ["Alone, the slab of CaP has states deep in its gap, as a face that isn't fully reconstructed does. Its bare levels, the dipole and the work may therefore be far from a real surface's, and so may the line-up where the crystals hardly bond."]}, "run_times": ["structure search with the learned potential PET-MAD and D3 (108 atoms): 258 s on 16 vCPUs (AMD EPYC).", "r²SCAN+rVV10 potentials and edges of a bulk crystal in our DFT code, 2 runs (3 to 12 atoms): 4 to 6 s each on 16 vCPUs (AMD EPYC).", "HSE06 band edges of a bulk crystal in our DFT code, 2 runs (3 to 12 atoms): 6 to 13 s each on 16 vCPUs (AMD EPYC).", "r²SCAN+rVV10 relaxation of a slab in our DFT code, 3 runs (48 to 108 atoms): 95 to 496 s each on 16 vCPUs (AMD EPYC, Intel Xeon).", "r²SCAN+rVV10 single point of a slab in our DFT code, 3 runs (48 to 108 atoms): 21 to 193 s each on 16 vCPUs (AMD EPYC, Intel Xeon)."]}